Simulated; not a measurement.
{"material": "I-42d ZnSiAs₂(110) on P4₁2₁2 MgAs₄(100)", "family": "junctions of semiconductors and insulators", "design": {"substrate": "MgAs4", "film": "ZnSiAs2", "fit": 1}, "method": "One abrupt interface between two stoichiometric slabs in vacuum, at 0 K, with the film strained to the substrate. Indices are on the axes of each space group's standard setting. Each crystal was relaxed beforehand in r²SCAN+rVV10 in VASP. The learned potential PET-MAD ranked its faces and endings, and with D3 chose the arrangement, and but for magnetic metals and some other magnets set the film's thinning and inner displacements and each slab's far face, which DFT holds as they are. r²SCAN+rVV10 in our DFT code (PAW, 480 eV, dipole correction) relaxed up to 6 Å on each side of the interface, and the same atoms of each slab alone, for up to three pairs of endings. The values are those of the pair with the highest work of separation less the cost of its two cuts, which is the potential's less what the bare slabs gain in DFT. Band edges are those of the unstrained bulk crystals in HSE06, plus any spin–orbit shift from r²SCAN in VASP, lined up by the atoms' potentials in each slab's middle, and followed to the interface along any field there.", "check_against_measurements": {"summary": "The valence offsets were compared with published measurements on 103 pairs, whatever face was measured, and the conduction offsets on 40, many of them derived from measured gaps. They were 0.91 and 0.93 eV off (root mean square). Half of the valence offsets were within 0.38 eV, but 19 missed by over 1 eV, and the worst by 3.9 eV. Sorted afterwards, those with a face that is said to be made neutral by a partly filled plane, or with a warning of a field, did no better than predicting no change, and those with a gap of over 6 eV were about 1.2 eV off. The work and the dipole are unchecked. About a fifth of the library was added after this comparison: most of its magnets, ordered alloys and semimetals, every crystal of over 24 atoms, and those with Pr, Nd or a noble gas.", "properties": {"valence offset": {"bar": "missed, with a mean error in a change of 0.92 eV, against a bar of 0.35 and 1.76 for predicting no change", "least_change_taken_as_resolved": "0.95 eV"}, "conduction offset": {"bar": "missed, with a mean error in a change of 0.70 eV, against a bar of 0.35 and 1.42 for predicting no change", "least_change_taken_as_resolved": "0.95 eV"}}}, "known_limit": "Our DFT code often warns that a k-mesh, which is shifted off Γ, lacks the crystal's symmetry. For 107 bulk crystals with that warning, the HSE06 gaps were within 0.1 eV of VASP's. Its effect on the slabs is untested.", "warnings": ["Nothing tests how far the two crystals would react in time, or whether this interface could be grown. Other faces, endings or oxygen contents can give very different values."], "caution": "Some of these results are doubtful; see the notes after them.", "substrate": {"formula": "MgAs4", "space_group": "P4_12_12", "lattice_lengths_A": [5.401, 5.401, 15.846], "face": "(100)", "cells_in_the_ending": 1, "outer_planes_before_relaxing": "Mg, As at 0.9 Å, As₂ at 1.5 Å, As at 2.0 Å (the cut goes through a plane of As₃, and leaves it partly filled, with As)", "on_the_relaxed_bare_face": "each element's outermost atom lies at a depth of 0.0 Å for As and 0.2 Å for Mg", "hse06_gap_eV": 1.4, "r2scan_rvv10_gap_without_spin_orbit_coupling_eV": 1.08, "spin_orbit_coupling_included": true, "bare_ionisation_energy_eV": 4.85, "bare_electron_affinity_eV": 3.45}, "film": {"formula": "ZnSiAs2", "space_group": "I-42d", "lattice_lengths_A": [5.592, 5.592, 10.902], "face": "(110)", "cells_in_the_ending": 1, "outer_planes_before_relaxing": "ZnSiAs₂, ZnSiAs₂ at 2.0 Å", "on_the_relaxed_bare_face": "each element's outermost atom lies at a depth of 0.0 Å for As, 0.8 Å for Zn and 0.9 Å for Si", "note": "The lattice lengths are the unstrained crystal's, and the bare levels the strained film's.", "hse06_gap_eV": 1.69, "r2scan_rvv10_gap_without_spin_orbit_coupling_eV": 1.37, "spin_orbit_coupling_included": true, "bare_ionisation_energy_eV": 5.36, "bare_electron_affinity_eV": 3.66}, "fit": "4 cells of ZnSiAs₂(110) on 2 of MgAs₄(100), with [001] along [010], in 171.1 Å² and 372 atoms; the film is strained by +0.2% and −0.9% in the plane and +0.4% along its normal", "values": {"valence_offset_eV": -0.29, "conduction_offset_eV": 0.0, "work_of_separation_J_per_m2": 0.78, "shortest_distance_across_A": 2.34, "interface_dipole_eV": 0.21, "alignment": "between types I and II, as the two conduction edges are nearly level"}, "standard_errors": {}, "definitions": {"valence_offset_eV": "The film's valence edge less the substrate's.", "conduction_offset_eV": "The film's conduction edge less the substrate's.", "work_of_separation_J_per_m2": "The energy to part the interface into two relaxed slabs, with the film still strained.", "shortest_distance_across_A": "The shortest distance between an atom of the substrate and one of the film.", "interface_dipole_eV": "How far joining raises the film's levels against the substrate's, from where a common vacuum level puts them."}, "search": ["the learned potential PET-MAD, with D3's dispersion, relaxed 64 placings of 2 pairs of endings, and has a work of separation of 0.78 J/m² for this one", "MgAs₄ ends, before relaxing and in one cell of its face, in Mg, As at 0.9 Å, As₂ at 1.5 Å, As at 2.0 Å (the cut goes through a plane of As₃, and leaves it partly filled, with As)", "ZnSiAs₂ ends, before relaxing and in one cell of its face, in ZnSiAs₂, ZnSiAs₂ at 2.0 Å"], "other_endings": ["in the same DFT with MgAs₄ ending in Mg, As at 1.1 Å, As at 1.5 Å, As at 2.0 Å (the cut goes through a plane of As₂, and leaves it partly filled, with As), which ranks 0.18 J/m² behind: valence offset +0.39 eV, conduction offset +0.68 eV, dipole +0.61 eV and work of separation 0.56 J/m², with a bare ionisation energy of 5.13 eV for MgAs₄ and Si–As nearest across (its joined cell's furthest atom, of Mg, moved 0.82 Å; less sure, for a field in a slab, next to no gap in the joined cell and states deep in a bare slab's gap)"], "bonding": "shortest distance across 2.34 Å (Si–As, the film's atom first); contacts within 1.17 times their covalent radii and 0.7 Å of both atoms' shortest: Si–As 1.2 per nm² at 2.34–2.44 Å, Zn–As 1.2 per nm² at 2.38–2.49 Å, As–Mg 1.8 per nm² at 2.48–3.00 Å, As–As 1.2 per nm² at 2.49–2.56 Å", "structure": {"cell_A": [[10.801, 0.0, 0.0], [0.0, 15.846, 0.0], [0.0, 0.0, 61.44]], "symbols": "Mg As As As As Mg As As As As As As As As Mg Mg As As As As As As As As Mg Mg As As As As As As As As Mg Mg As As As As As As As As Mg Mg As As As As As As As As Mg Mg As As As As As As As As Mg Mg As As As As As As As As Mg Mg As As As As As As As As Mg As As As As Mg Mg As As As As Mg As As As As As As As As Mg Mg As As As As As As As As Mg Mg As As As As As As As As Mg Mg As As As As As As As As Mg Mg As As As As As As As As Mg Mg As As As As As As As As Mg Mg As As As As As As As As Mg Mg As As As As As As As As Mg As As As As Mg As Zn Si As As Zn Si As As Zn Si As As Zn Si As As Zn Si As As Zn Si As As Zn Si As As Zn Si As As Zn Si As As Zn Si As As Zn Si As As Zn Si As As Zn Si As As Zn Si As As Zn Si As As Zn Si As As Zn Si As As Zn Si As As Zn Si As As Zn Si As As Zn Si As As Zn Si As As Zn Si As As Zn Si As As Zn Si As As Zn Si As As Zn Si As As Zn Si As As Zn Si As As Zn Si As As Zn Si As As Zn Si As As Zn Si As As Zn Si As As Zn Si As As Zn Si As As Zn Si As As Zn Si As As Zn Si As As Zn Si As As Zn Si As As Zn Si As As Zn Si As As Zn Si As As Zn Si As As Zn Si As As Zn Si As As Zn Si As", "substrate_atoms": 180, "positions_from_the_learned_potential_A": [[1.71, 11.59, 6.79], [3.16, 13.8, 6.58], [0.35, 0.22, 7.83], [2.86, 9.39, 7.3], [4.82, 12.49, 7.79], [1.17, 8.07, 8.85], [2.42, 14.98, 8.59], [5.26, 2.16, 8.95], [3.48, 10.89, 9.13], [4.89, 5.96, 9.27], [0.49, 13.81, 9.57], [1.85, 3.29, 9.81], [0.07, 10.02, 10.2], [3.17, 7.16, 10.48], [4.32, 0.04, 10.56], [1.68, 11.9, 11.2], [0.38, 4.74, 11.17], [2.81, 1.98, 11.61], [4.46, 8.67, 11.92], [3.26, 13.89, 12.07], [2.16, 5.94, 12.31], [0.95, 0.75, 12.55], [2.58, 9.9, 12.72], [5.04, 12.63, 13.13], [3.77, 3.96, 13.25], [1.07, 7.92, 13.82], [2.34, 15.1, 13.94], [5.28, 1.98, 14.35], [3.65, 11.14, 14.52], [4.86, 5.94, 14.76], [0.54, 13.87, 15.01], [1.75, 3.22, 15.25], [0.12, 9.9, 15.42], [3.06, 7.18, 15.83], [4.33, 0.0, 15.95], [1.63, 11.88, 16.52], [0.36, 4.71, 16.64], [2.82, 1.98, 17.05], [4.45, 8.67, 17.22], [3.24, 13.86, 17.46], [2.16, 5.94, 17.71], [0.95, 0.75, 17.95], [2.58, 9.9, 18.12], [5.04, 12.63, 18.53], [3.77, 3.96, 18.65], [1.07, 7.92, 19.22], [2.34, 15.1, 19.34], [5.28, 1.98, 19.75], [3.65, 11.14, 19.93], [4.86, 5.94, 20.16], [0.54, 13.87, 20.41], [1.75, 3.22, 20.65], [0.12, 9.9, 20.82], [3.06, 7.18, 21.23], [4.33, 0.0, 21.35], [1.63, 11.88, 21.92], [0.36, 4.71, 22.04], [2.82, 1.98, 22.45], [4.45, 8.67, 22.63], [3.24, 13.86, 22.86], [2.16, 5.94, 23.11], [0.95, 0.75, 23.35], [2.58, 9.9, 23.52], [5.04, 12.63, 23.93], [3.77, 3.96, 24.05], [1.07, 7.92, 24.62], [2.34, 15.1, 24.74], [5.28, 1.98, 25.15], [3.65, 11.14, 25.33], [4.82, 5.94, 25.66], [0.57, 13.83, 25.8], [1.74, 3.3, 25.95], [0.03, 9.82, 26.27], [2.98, 7.16, 26.74], [4.34, 15.84, 26.65], [1.59, 11.7, 27.31], [0.38, 4.74, 27.43], [2.88, 2.04, 27.67], [4.38, 8.62, 28.13], [3.16, 13.73, 27.93], [2.03, 6.03, 28.66], [0.87, 1.01, 28.51], [2.52, 9.88, 29.11], [4.98, 12.57, 29.11], [3.61, 3.98, 29.43], [2.23, 15.17, 29.59], [5.62, 2.36, 30.54], [4.12, 10.87, 30.62], [0.31, 14.28, 30.79], [4.21, 0.27, 30.97], [7.11, 11.59, 6.79], [8.56, 13.8, 6.58], [5.76, 0.22, 7.83], [8.26, 9.39, 7.3], [10.22, 12.49, 7.79], [6.57, 8.07, 8.85], [7.82, 14.98, 8.59], [10.66, 2.16, 8.95], [8.88, 10.89, 9.13], [10.29, 5.96, 9.27], [5.89, 13.81, 9.57], [7.25, 3.29, 9.81], [5.47, 10.02, 10.2], [8.57, 7.16, 10.48], [9.73, 0.04, 10.56], [7.08, 11.9, 11.2], [5.78, 4.74, 11.17], [8.21, 1.98, 11.61], [9.87, 8.67, 11.92], [8.67, 13.89, 12.07], [7.56, 5.94, 12.31], [6.35, 0.75, 12.55], [7.98, 9.9, 12.72], [10.44, 12.63, 13.13], [9.17, 3.96, 13.25], [6.47, 7.92, 13.82], [7.74, 15.1, 13.94], [10.68, 1.98, 14.35], [9.05, 11.14, 14.52], [10.26, 5.94, 14.76], [5.94, 13.87, 15.01], [7.15, 3.22, 15.25], [5.52, 9.9, 15.42], [8.46, 7.18, 15.83], [9.73, 0.0, 15.95], [7.03, 11.88, 16.52], [5.76, 4.71, 16.64], [8.22, 1.98, 17.05], [9.86, 8.67, 17.22], [8.64, 13.86, 17.46], [7.56, 5.94, 17.71], [6.35, 0.75, 17.95], [7.98, 9.9, 18.12], [10.44, 12.63, 18.53], [9.17, 3.96, 18.65], [6.47, 7.92, 19.22], [7.74, 15.1, 19.34], [10.68, 1.98, 19.75], [9.05, 11.14, 19.93], [10.26, 5.94, 20.16], [5.94, 13.87, 20.41], [7.15, 3.22, 20.65], [5.52, 9.9, 20.82], [8.46, 7.18, 21.23], [9.73, 0.0, 21.35], [7.03, 11.88, 21.92], [5.76, 4.71, 22.04], [8.22, 1.98, 22.45], [9.86, 8.67, 22.63], [8.64, 13.86, 22.86], [7.56, 5.94, 23.11], [6.35, 0.75, 23.35], [7.98, 9.9, 23.52], [10.44, 12.63, 23.93], [9.17, 3.96, 24.05], [6.47, 7.92, 24.62], [7.74, 15.1, 24.74], [10.68, 1.98, 25.15], [9.05, 11.14, 25.33], [10.2, 5.98, 25.61], [5.98, 13.84, 25.81], [7.11, 3.3, 25.96], [5.44, 9.82, 26.26], [8.36, 7.14, 26.76], [9.76, 15.81, 26.64], [7.02, 11.71, 27.3], [5.76, 4.7, 27.51], [8.26, 1.98, 27.61], [9.79, 8.6, 28.13], [8.65, 13.69, 27.96], [7.47, 5.96, 28.69], [6.3, 0.97, 28.56], [7.95, 9.9, 29.12], [10.4, 12.53, 29.28], [9.17, 3.92, 29.19], [7.65, 15.1, 29.61], [0.19, 2.41, 30.4], [9.58, 10.72, 30.72], [5.79, 14.09, 30.74], [9.48, 0.5, 30.98], [5.58, 9.85, 54.86], [9.85, 11.84, 54.06], [9.91, 7.68, 54.03], [0.2, 9.69, 54.55], [8.12, 7.81, 52.54], [6.67, 9.82, 52.61], [1.39, 9.8, 52.51], [8.1, 11.8, 52.4], [0.04, 9.84, 50.55], [9.46, 7.83, 50.48], [9.47, 11.76, 50.49], [5.41, 9.75, 50.47], [8.12, 11.72, 48.57], [1.36, 9.79, 48.52], [6.76, 9.79, 48.51], [8.1, 7.86, 48.46], [5.41, 9.84, 46.58], [9.46, 11.77, 46.53], [9.46, 7.81, 46.53], [0.01, 9.74, 46.48], [8.12, 7.76, 44.59], [6.76, 9.79, 44.55], [1.36, 9.79, 44.54], [8.1, 11.82, 44.49], [0.01, 9.84, 42.61], [9.46, 7.81, 42.55], [9.46, 11.78, 42.56], [5.41, 9.74, 42.51], [8.12, 11.72, 40.62], [1.36, 9.79, 40.58], [6.76, 9.79, 40.57], [8.1, 7.86, 40.52], [5.41, 9.84, 38.64], [9.46, 11.77, 38.58], [9.46, 7.81, 38.59], [0.01, 9.74, 38.54], [8.11, 7.75, 36.64], [6.78, 9.79, 36.65], [1.37, 9.76, 36.62], [8.13, 11.81, 36.52], [10.78, 9.78, 34.7], [9.31, 7.81, 34.5], [9.54, 11.76, 34.61], [5.42, 9.75, 34.59], [8.14, 11.61, 32.65], [7.09, 5.88, 33.0], [7.11, 9.5, 33.03], [8.29, 7.8, 32.21], [0.18, 13.81, 54.86], [4.45, 15.8, 54.06], [4.51, 11.65, 54.03], [5.6, 13.65, 54.55], [2.72, 11.77, 52.54], [1.27, 13.79, 52.61], [6.79, 13.77, 52.51], [2.7, 15.76, 52.4], [5.44, 13.8, 50.55], [4.06, 11.79, 50.48], [4.07, 15.72, 50.49], [0.01, 13.71, 50.47], [2.72, 15.69, 48.57], [6.76, 13.75, 48.52], [1.36, 13.76, 48.51], [2.7, 11.82, 48.46], [0.01, 13.8, 46.58], [4.06, 15.73, 46.53], [4.06, 11.78, 46.53], [5.41, 13.71, 46.48], [2.72, 11.72, 44.59], [1.36, 13.75, 44.55], [6.76, 13.76, 44.54], [2.7, 15.78, 44.49], [5.41, 13.8, 42.61], [4.06, 11.77, 42.55], [4.06, 15.74, 42.56], [0.01, 13.71, 42.51], [2.72, 15.69, 40.62], [6.76, 13.75, 40.58], [1.36, 13.76, 40.57], [2.7, 11.82, 40.52], [0.01, 13.8, 38.64], [4.06, 15.73, 38.58], [4.06, 11.78, 38.59], [5.41, 13.71, 38.54], [2.71, 11.7, 36.64], [1.37, 13.74, 36.62], [6.78, 13.75, 36.62], [2.7, 15.79, 36.63], [5.36, 13.77, 34.75], [4.03, 11.76, 34.59], [4.08, 15.78, 34.74], [0.04, 13.72, 34.56], [2.65, 15.76, 32.91], [1.58, 9.68, 32.93], [1.5, 13.71, 32.71], [2.75, 11.74, 32.5], [5.58, 1.93, 54.86], [9.85, 3.92, 54.06], [9.91, 15.61, 54.03], [0.2, 1.77, 54.55], [8.12, 15.74, 52.54], [6.67, 1.9, 52.61], [1.39, 1.88, 52.51], [8.1, 3.88, 52.4], [0.04, 1.92, 50.55], [9.46, 15.75, 50.48], [9.47, 3.84, 50.49], [5.41, 1.82, 50.47], [8.12, 3.8, 48.57], [1.36, 1.87, 48.52], [6.76, 1.87, 48.51], [8.1, 15.78, 48.46], [5.41, 1.92, 46.58], [9.46, 3.85, 46.53], [9.46, 15.74, 46.53], [0.01, 1.82, 46.48], [8.12, 15.69, 44.59], [6.76, 1.87, 44.55], [1.36, 1.87, 44.54], [8.1, 3.9, 44.49], [0.01, 1.92, 42.61], [9.46, 15.73, 42.55], [9.46, 3.85, 42.56], [5.41, 1.82, 42.51], [8.12, 3.8, 40.62], [1.36, 1.87, 40.58], [6.76, 1.87, 40.57], [8.1, 15.78, 40.52], [5.41, 1.92, 38.64], [9.46, 3.85, 38.58], [9.46, 15.74, 38.59], [0.01, 1.82, 38.54], [8.09, 15.71, 36.7], [6.74, 1.91, 36.58], [1.37, 1.9, 36.6], [8.13, 3.91, 36.53], [0.06, 1.97, 34.64], [9.5, 15.81, 34.76], [9.46, 3.86, 34.55], [5.35, 1.92, 34.55], [8.26, 3.8, 32.51], [6.83, 13.73, 32.85], [6.8, 1.93, 32.66], [8.03, 15.83, 32.91], [0.18, 5.89, 54.86], [4.45, 7.88, 54.06], [4.51, 3.72, 54.03], [5.6, 5.73, 54.55], [2.72, 3.85, 52.54], [1.27, 5.86, 52.61], [6.79, 5.84, 52.51], [2.7, 7.84, 52.4], [5.44, 5.88, 50.55], [4.06, 3.87, 50.48], [4.07, 7.8, 50.49], [0.01, 5.78, 50.47], [2.72, 7.76, 48.57], [6.76, 5.83, 48.52], [1.36, 5.83, 48.51], [2.7, 3.9, 48.46], [0.01, 5.88, 46.58], [4.06, 7.81, 46.53], [4.06, 3.85, 46.53], [5.41, 5.78, 46.48], [2.72, 3.8, 44.59], [1.36, 5.83, 44.55], [6.76, 5.83, 44.54], [2.7, 7.86, 44.49], [5.41, 5.88, 42.61], [4.06, 3.85, 42.55], [4.06, 7.81, 42.56], [0.01, 5.78, 42.51], [2.72, 7.76, 40.62], [6.76, 5.83, 40.58], [1.36, 5.83, 40.57], [2.7, 3.9, 40.52], [0.01, 5.88, 38.64], [4.06, 7.81, 38.58], [4.06, 3.85, 38.59], [5.41, 5.78, 38.54], [2.69, 3.84, 36.65], [1.33, 5.86, 36.61], [6.76, 5.82, 36.61], [2.73, 7.85, 36.54], [5.39, 5.87, 34.69], [3.95, 3.9, 34.54], [4.05, 7.81, 34.56], [0.0, 5.83, 34.52], [2.92, 7.72, 32.46], [1.38, 2.09, 32.57], [1.75, 5.77, 32.97], [2.91, 3.97, 32.27]], "relaxed_positions_A": [[1.71, 11.59, 6.79], [3.16, 13.8, 6.58], [0.35, 0.22, 7.83], [2.86, 9.39, 7.3], [4.82, 12.49, 7.79], [1.17, 8.07, 8.85], [2.42, 14.98, 8.59], [5.26, 2.16, 8.95], [3.48, 10.89, 9.13], [4.89, 5.96, 9.27], [0.49, 13.81, 9.57], [1.85, 3.29, 9.81], [0.07, 10.02, 10.2], [3.17, 7.16, 10.48], [4.32, 0.04, 10.56], [1.68, 11.9, 11.2], [0.38, 4.74, 11.17], [2.81, 1.98, 11.61], [4.46, 8.67, 11.92], [3.26, 13.89, 12.07], [2.16, 5.94, 12.31], [0.95, 0.75, 12.55], [2.58, 9.9, 12.72], [5.04, 12.63, 13.13], [3.77, 3.96, 13.25], [1.07, 7.92, 13.82], [2.34, 15.1, 13.94], [5.28, 1.98, 14.35], [3.65, 11.14, 14.52], [4.86, 5.94, 14.76], [0.54, 13.87, 15.01], [1.75, 3.22, 15.25], [0.12, 9.9, 15.42], [3.06, 7.18, 15.83], [4.33, 0.0, 15.95], [1.63, 11.88, 16.52], [0.36, 4.71, 16.64], [2.82, 1.98, 17.05], [4.45, 8.67, 17.22], [3.24, 13.86, 17.46], [2.16, 5.94, 17.71], [0.95, 0.75, 17.95], [2.58, 9.9, 18.12], [5.04, 12.63, 18.53], [3.77, 3.96, 18.65], [1.07, 7.92, 19.22], [2.34, 15.1, 19.34], [5.28, 1.98, 19.75], [3.65, 11.14, 19.93], [4.86, 5.94, 20.16], [0.54, 13.87, 20.41], [1.75, 3.22, 20.65], [0.12, 9.9, 20.82], [3.06, 7.18, 21.23], [4.33, 0.0, 21.35], [1.63, 11.88, 21.92], [0.36, 4.71, 22.04], [2.82, 1.98, 22.45], [4.45, 8.67, 22.63], [3.24, 13.86, 22.86], [2.16, 5.94, 23.11], [0.95, 0.75, 23.35], [2.58, 9.9, 23.52], [5.04, 12.63, 23.93], [3.77, 3.96, 24.05], [1.07, 7.92, 24.62], [2.34, 15.1, 24.74], [5.28, 1.98, 25.15], [3.65, 11.14, 25.33], [4.8, 5.95, 25.68], [0.57, 13.83, 25.81], [1.74, 3.3, 25.94], [0.03, 9.82, 26.28], [2.97, 7.17, 26.77], [4.33, 15.83, 26.62], [1.61, 11.68, 27.31], [0.39, 4.75, 27.44], [2.91, 2.04, 27.67], [4.38, 8.63, 28.16], [3.17, 13.72, 27.95], [2.03, 6.02, 28.69], [0.89, 1.03, 28.5], [2.5, 9.87, 29.16], [4.98, 12.58, 29.13], [3.68, 4.0, 29.37], [2.21, 15.17, 29.6], [5.63, 2.34, 30.58], [4.14, 10.86, 30.64], [0.29, 14.29, 30.81], [4.18, 0.28, 30.98], [7.11, 11.59, 6.79], [8.56, 13.8, 6.58], [5.76, 0.22, 7.83], [8.26, 9.39, 7.3], [10.22, 12.49, 7.79], [6.57, 8.07, 8.85], [7.82, 14.98, 8.59], [10.66, 2.16, 8.95], [8.88, 10.89, 9.13], [10.29, 5.96, 9.27], [5.89, 13.81, 9.57], [7.25, 3.29, 9.81], [5.47, 10.02, 10.2], [8.57, 7.16, 10.48], [9.73, 0.04, 10.56], [7.08, 11.9, 11.2], [5.78, 4.74, 11.17], [8.21, 1.98, 11.61], [9.87, 8.67, 11.92], [8.67, 13.89, 12.07], [7.56, 5.94, 12.31], [6.35, 0.75, 12.55], [7.98, 9.9, 12.72], [10.44, 12.63, 13.13], [9.17, 3.96, 13.25], [6.47, 7.92, 13.82], [7.74, 15.1, 13.94], [10.68, 1.98, 14.35], [9.05, 11.14, 14.52], [10.26, 5.94, 14.76], [5.94, 13.87, 15.01], [7.15, 3.22, 15.25], [5.52, 9.9, 15.42], [8.46, 7.18, 15.83], [9.73, 0.0, 15.95], [7.03, 11.88, 16.52], [5.76, 4.71, 16.64], [8.22, 1.98, 17.05], [9.86, 8.67, 17.22], [8.64, 13.86, 17.46], [7.56, 5.94, 17.71], [6.35, 0.75, 17.95], [7.98, 9.9, 18.12], [10.44, 12.63, 18.53], [9.17, 3.96, 18.65], [6.47, 7.92, 19.22], [7.74, 15.1, 19.34], [10.68, 1.98, 19.75], [9.05, 11.14, 19.93], [10.26, 5.94, 20.16], [5.94, 13.87, 20.41], [7.15, 3.22, 20.65], [5.52, 9.9, 20.82], [8.46, 7.18, 21.23], [9.73, 0.0, 21.35], [7.03, 11.88, 21.92], [5.76, 4.71, 22.04], [8.22, 1.98, 22.45], [9.86, 8.67, 22.63], [8.64, 13.86, 22.86], [7.56, 5.94, 23.11], [6.35, 0.75, 23.35], [7.98, 9.9, 23.52], [10.44, 12.63, 23.93], [9.17, 3.96, 24.05], [6.47, 7.92, 24.62], [7.74, 15.1, 24.74], [10.68, 1.98, 25.15], [9.05, 11.14, 25.33], [10.19, 5.99, 25.62], [5.97, 13.84, 25.81], [7.11, 3.31, 25.96], [5.44, 9.82, 26.28], [8.36, 7.15, 26.78], [9.75, 15.8, 26.61], [7.04, 11.71, 27.29], [5.78, 4.71, 27.52], [8.28, 1.99, 27.61], [9.78, 8.63, 28.16], [8.66, 13.69, 27.99], [7.48, 5.96, 28.72], [6.34, 0.99, 28.58], [7.93, 9.9, 29.15], [10.39, 12.54, 29.31], [9.2, 3.93, 29.16], [7.64, 15.08, 29.64], [0.2, 2.4, 30.4], [9.6, 10.71, 30.74], [5.75, 14.1, 30.78], [9.46, 0.52, 30.99], [5.57, 9.86, 54.88], [9.84, 11.85, 54.08], [9.9, 7.69, 54.06], [0.19, 9.7, 54.58], [8.11, 7.82, 52.57], [6.66, 9.83, 52.63], [1.38, 9.81, 52.54], [8.09, 11.81, 52.43], [0.03, 9.85, 50.58], [9.45, 7.83, 50.51], [9.46, 11.77, 50.51], [5.4, 9.75, 50.5], [8.11, 11.73, 48.59], [1.35, 9.79, 48.55], [6.75, 9.8, 48.54], [8.09, 7.87, 48.49], [5.4, 9.85, 46.61], [9.45, 11.78, 46.55], [9.45, 7.82, 46.56], [0.0, 9.75, 46.51], [8.11, 7.77, 44.62], [6.75, 9.79, 44.57], [1.35, 9.8, 44.57], [8.09, 11.83, 44.52], [-0.0, 9.85, 42.64], [9.45, 7.82, 42.58], [9.45, 11.78, 42.59], [5.4, 9.75, 42.54], [8.11, 11.73, 40.65], [1.35, 9.79, 40.6], [6.75, 9.8, 40.6], [8.09, 7.87, 40.55], [5.4, 9.85, 38.67], [9.45, 11.78, 38.61], [9.45, 7.82, 38.62], [0.0, 9.75, 38.57], [8.11, 7.75, 36.66], [6.78, 9.79, 36.67], [1.36, 9.76, 36.64], [8.12, 11.82, 36.54], [10.78, 9.77, 34.72], [9.3, 7.81, 34.5], [9.53, 11.76, 34.63], [5.43, 9.73, 34.6], [8.15, 11.6, 32.66], [7.11, 5.88, 33.03], [7.12, 9.49, 33.05], [8.29, 7.79, 32.18], [0.17, 13.82, 54.88], [4.44, 15.81, 54.08], [4.5, 11.65, 54.06], [5.59, 13.66, 54.58], [2.71, 11.78, 52.57], [1.26, 13.79, 52.63], [6.78, 13.77, 52.54], [2.69, 15.77, 52.43], [5.43, 13.81, 50.58], [4.05, 11.8, 50.51], [4.06, 15.73, 50.51], [0.0, 13.71, 50.5], [2.71, 15.69, 48.59], [6.75, 13.76, 48.55], [1.35, 13.76, 48.54], [2.69, 11.83, 48.49], [-0.0, 13.81, 46.61], [4.05, 15.74, 46.55], [4.05, 11.78, 46.56], [5.4, 13.71, 46.51], [2.71, 11.73, 44.62], [1.35, 13.76, 44.57], [6.75, 13.76, 44.57], [2.69, 15.79, 44.52], [5.4, 13.81, 42.64], [4.05, 11.78, 42.58], [4.05, 15.74, 42.59], [0.0, 13.71, 42.54], [2.71, 15.69, 40.65], [6.75, 13.76, 40.6], [1.35, 13.76, 40.6], [2.69, 11.83, 40.55], [-0.0, 13.81, 38.67], [4.05, 15.74, 38.61], [4.05, 11.78, 38.62], [5.4, 13.71, 38.57], [2.7, 11.7, 36.66], [1.36, 13.75, 36.64], [6.77, 13.75, 36.65], [2.69, 15.8, 36.65], [5.36, 13.78, 34.77], [4.03, 11.76, 34.6], [4.06, 15.78, 34.75], [0.03, 13.71, 34.58], [2.63, 15.74, 32.94], [1.57, 9.66, 32.92], [1.49, 13.69, 32.73], [2.75, 11.72, 32.52], [5.57, 1.93, 54.88], [9.84, 3.92, 54.08], [9.9, 15.61, 54.06], [0.19, 1.78, 54.58], [8.11, 15.74, 52.57], [6.66, 1.91, 52.63], [1.38, 1.89, 52.54], [8.09, 3.89, 52.43], [0.03, 1.92, 50.58], [9.45, 15.76, 50.51], [9.46, 3.84, 50.51], [5.4, 1.83, 50.5], [8.11, 3.81, 48.59], [1.35, 1.87, 48.55], [6.75, 1.88, 48.54], [8.09, 15.79, 48.49], [5.4, 1.93, 46.61], [9.45, 3.85, 46.55], [9.45, 15.74, 46.56], [0.0, 1.83, 46.51], [8.11, 15.69, 44.62], [6.75, 1.87, 44.57], [1.35, 1.88, 44.57], [8.09, 3.91, 44.52], [-0.0, 1.93, 42.64], [9.45, 15.74, 42.58], [9.45, 3.86, 42.59], [5.4, 1.83, 42.54], [8.11, 3.81, 40.65], [1.35, 1.87, 40.6], [6.75, 1.88, 40.6], [8.09, 15.79, 40.55], [5.4, 1.93, 38.67], [9.45, 3.85, 38.61], [9.45, 15.74, 38.62], [0.0, 1.83, 38.57], [8.09, 15.71, 36.72], [6.72, 1.92, 36.59], [1.35, 1.9, 36.63], [8.13, 3.91, 36.56], [0.06, 1.97, 34.66], [9.51, 15.81, 34.77], [9.46, 3.86, 34.59], [5.32, 1.93, 34.57], [8.25, 3.78, 32.56], [6.83, 13.72, 32.87], [6.78, 1.92, 32.69], [8.01, 15.82, 32.93], [0.17, 5.89, 54.88], [4.44, 7.89, 54.08], [4.5, 3.73, 54.06], [5.59, 5.74, 54.58], [2.71, 3.86, 52.57], [1.26, 5.87, 52.63], [6.78, 5.85, 52.54], [2.69, 7.85, 52.43], [5.43, 5.89, 50.58], [4.05, 3.87, 50.51], [4.06, 7.81, 50.51], [0.0, 5.79, 50.5], [2.71, 7.77, 48.59], [6.75, 5.83, 48.55], [1.35, 5.84, 48.54], [2.69, 3.91, 48.49], [-0.0, 5.89, 46.61], [4.05, 7.82, 46.55], [4.05, 3.86, 46.56], [5.4, 5.79, 46.51], [2.71, 3.81, 44.62], [1.35, 5.83, 44.57], [6.75, 5.84, 44.57], [2.69, 7.87, 44.52], [5.4, 5.89, 42.64], [4.05, 3.85, 42.58], [4.05, 7.82, 42.59], [0.0, 5.79, 42.54], [2.71, 7.77, 40.65], [6.75, 5.83, 40.6], [1.35, 5.84, 40.6], [2.69, 3.91, 40.55], [-0.0, 5.89, 38.67], [4.05, 7.82, 38.61], [4.05, 3.86, 38.62], [5.4, 5.79, 38.57], [2.68, 3.84, 36.68], [1.32, 5.87, 36.63], [6.75, 5.82, 36.64], [2.73, 7.86, 36.56], [5.38, 5.86, 34.71], [3.91, 3.9, 34.56], [4.05, 7.81, 34.58], [-0.0, 5.83, 34.53], [2.94, 7.71, 32.48], [1.38, 2.07, 32.57], [1.79, 5.74, 33.03], [2.9, 3.96, 32.26]], "largest_force_eV_per_A": 0.031}, "notes_on_the_results": {"warnings": ["MgAs₄'s bare levels, and so the dipole, are those of its partly filled plane, and may be far from a real surface's. So may the line-up, where the crystals hardly bond.", "The joined cell has rearranged, moving an atom of Mg in MgAs₄ by 1.3 Å, and another search could end elsewhere."]}, "run_times": ["structure search with the learned potential PET-MAD and D3 (372 atoms): 1,501 s on 16 vCPUs (AMD EPYC).", "r²SCAN+rVV10 potentials and edges of a bulk crystal in our DFT code, 2 runs (8 to 20 atoms): 8 to 9 s each on 16 vCPUs (AMD EPYC).", "HSE06 band edges of a bulk crystal in our DFT code, 2 runs (8 to 20 atoms): 18 to 27 s each on 16 vCPUs (AMD EPYC, Intel Xeon).", "r²SCAN+rVV10 relaxation of a slab in our DFT code, 2 runs (372 atoms): 834 to 2,165 s each on 60 vCPUs (AMD EPYC).", "r²SCAN+rVV10 single point of a slab in our DFT code, 2 runs (372 atoms): 398 to 728 s each on 60 vCPUs (AMD EPYC, Intel Xeon).", "r²SCAN+rVV10 relaxation of a slab in our DFT code, 3 runs (180 to 192 atoms): 325 to 772 s each on 16 vCPUs (AMD EPYC, Intel Xeon).", "r²SCAN+rVV10 single point of a slab in our DFT code, 3 runs (180 to 192 atoms): 168 to 334 s each on 16 vCPUs (AMD EPYC).", "r²SCAN+rVV10 relaxation of a slab in our DFT code, with no result as it stopped with an error, 2 runs: 346 to 678 s each on 16 vCPUs (Intel Xeon).", "r²SCAN+rVV10 single point of a slab in our DFT code, with no result as it stopped with an error, 2 runs: 364 to 678 s each on 16 vCPUs (Intel Xeon)."]}